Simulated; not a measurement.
{"property": "migration barrier, by several methods", "host": "GaSb", "host_structure": "zinc-blende", "defect": "interstitial Ag", "charge": 1, "unpaired_electrons": 0, "definition": "The highest point of the lowest path that was found on which the guest can travel without end in at least one direction, counted from the defect's lowest form (a form is a relaxed local minimum), at a fixed charge and spin. As for diffusion in equilibrium, the path needn't pass through that form, though a guest that starts there has to get out of it first. The guest may take a host atom's site while that atom stays beside it (within 3.3 Å for the lowest form, unless the path has a lower one, and about 4.7 Å on the way, or 0.3 Å more in the larger cell). It leaves out the energy to form the defect, and any trapping at others. That path is r²SCAN's, for travel in all three dimensions. A rough first look in r²SCAN tried the charges +2, +1 and 0, and set aside +2 and 0, for which it had no lowest form that held its carriers. This one was taken as the only one left. It needn't be the stable one at a given Fermi level.", "in_every_method": "The structures are r²SCAN's, in fixed supercells on the host's r²SCAN lattice, and the other methods' values are at those. A method shares the doubts of those that it builds on. There is no zero-point, thermal or spin–orbit term, and the two functionals have no added dispersion term. The values are for supercells with no spin polarisation, and a state with opposite moments on two parts of the defect can be lower. A charged cell has a uniform background, and no correction, which would nearly cancel in a barrier.", "check_against_measurements": "The measured barriers were of guests and vacancies, mostly in silicon, all under 2.1 eV, and none of a halogen. RPA+ and CCSD(T) came no nearer than r²SCAN. The search can miss a lower form or path, which no later method would mend, and a measured barrier can include trapping or be along a harder direction.", "methods": [{"method": "r²SCAN", "program": "dft", "how": "Plane-wave PAW DFT, on the host's r²SCAN lattice, with the supercell fixed and all atoms free. Forms were relaxed from many starts and joined by climbing-image elastic bands, in r²SCAN at 420 eV, in 64 sites with 2×2×2 k-points. The search then went on from its low forms and hops in 128 sites with one mean-value k-point. In all it took 47 relaxations and 11 bands in r²SCAN. r²SCAN's barrier is from single points on the deciding structures, at 520 eV with 2×2×2 k-points. Those runs were made earlier, and aren't among the times below.", "known_error": "It missed 20 measured barriers in covalent semiconductors by 0.11 eV on average (at worst 0.75 too low).", "barrier_eV": 0.24}, {"method": "HSE06", "program": "dft", "how": "r²SCAN's value, plus the change from r²SCAN to HSE06 in self-consistent single points, in 64 sites at 520 eV with 2×2×2 k-points.", "known_error": "It missed 20 measured barriers in covalent semiconductors by 0.14 eV on average (at worst 0.76 too low).", "barrier_eV": 0.27}, {"method": "RPA+ on r²SCAN's orbitals", "program": "dft", "how": "r²SCAN's value, plus the change from r²SCAN to exact exchange with random-phase correlation and a local short-range correction, evaluated once on r²SCAN's orbitals. That is for the whole cell of 64 sites at 500 eV, without the cores' correlation, at the one k-point (½, ½, 0).", "known_error": "It missed 19 measured barriers in covalent semiconductors by 0.11 eV on average (at worst 0.78 too low). Another k-point moved its change by up to 0.24 eV in a test with a small gap, and by 0.03 or less in four others.", "barrier_eV": 0.25, "each_run_with_its_scf": ["39.8 minutes on 32 vCPUs, with 30 GiB", "41.9 minutes on 32 vCPUs, with 30 GiB"]}, {"method": "RPA+ on HSE06's orbitals", "program": "dft", "how": "HSE06's value, plus the change from HSE06 to exact exchange with random-phase correlation and a local short-range correction, evaluated once on HSE06's orbitals. That is for the whole cell of 64 sites at 500 eV, without the cores' correlation, at the one k-point (½, ½, 0).", "known_error": "It missed 20 measured barriers in covalent semiconductors by 0.11 eV on average (at worst 0.77 too low). Other k-points moved its change by up to 0.05 eV in five hops in Si and Ge.", "barrier_eV": 0.25, "each_run_with_its_scf": ["52.3 minutes on 32 vCPUs, with 38 GiB", "55.5 minutes on 32 vCPUs, with 38 GiB"]}, {"method": "CCSD(T) embedded in RPA+", "program": "dft", "how": "The value in RPA+ on HSE06's orbitals, plus the change when coupled cluster with singles, doubles and perturbative triples replaces it for a region around the defect, in the same cell and at the same k-point. It keeps about 8 to 11 virtual natural orbitals for each occupied one, with an MP2 correction for more. The rest of the crystal stays in RPA+.", "known_error": "It missed 20 measured barriers in covalent semiconductors by 0.11 eV on average (at worst 0.73 too low). A larger region or more virtual orbitals moved it by up to 0.03 eV in five simple closed-shell hops.", "why_null": "It wasn't run, since a region of whole shells, with all the nearest neighbours of the atoms that change, would have over about 48 occupied orbitals, the limit that was set for these machines' memory.", "barrier_eV": null}], "structures": {"about": "r²SCAN's places in the smaller cell, in Å, of the atoms near the change, at the minimum and then at the saddle, where like atoms are paired by nearness. The saddle needn't lie beside the minimum, so the arrows needn't show a single hop, and an atom's periodic image may be nearer to the guest than the place that is shown.", "unit_cell_ang": [[6.132, 0.0, 0.0], [0.0, 6.132, 0.0], [0.0, 0.0, 6.132]], "supercell_ang": [[0.0, 0.0, 12.265], [12.265, 0.0, 0.0], [0.0, 12.265, 0.0]], "atoms": ["Ag 0.00 0.00 0.00 → 1.08 -1.08 -1.09", "Sb 3.10 0.01 0.00 → 3.22 0.10 0.10", "Sb -0.01 0.01 -3.11 → -0.10 0.10 -3.22", "Sb -0.01 -3.10 0.00 → -0.10 -3.22 0.09", "Ga 1.58 -1.58 1.59 → 1.56 -1.56 1.58", "Ga -1.60 -1.58 -1.59 → -1.59 -1.56 -1.56", "Ga 1.58 1.60 -1.58 → 1.56 1.59 -1.56", "Ga -1.59 1.59 1.58 → -1.53 1.53 1.53", "Sb 0.00 0.01 3.11 → 0.00 0.00 3.06", "Sb -3.11 0.01 0.00 → -3.06 0.00 0.00", "Sb -0.01 3.12 0.00 → 0.00 3.07 0.00"]}, "run_times": ["r²SCAN single point, in the DFT code, 2 runs (65 atoms): 36 to 41 s each on 16 vCPUs (AMD EPYC).", "HSE06 single point, in the DFT code, 2 runs (65 atoms): 281 s each on 16 vCPUs (AMD EPYC).", "RPA+ single point on r²SCAN's orbitals, in the DFT code, 2 runs (65 atoms): 2,387 to 2,515 s each on 32 vCPUs (AMD EPYC).", "RPA+ single point on HSE06's orbitals, in the DFT code, 2 runs (65 atoms): 3,138 to 3,330 s each on 32 vCPUs (AMD EPYC)."]}